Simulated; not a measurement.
{"series": "Competing phases: a (001) superlattice of rock-salt MgO and another oxide, with 1 and 1 planes of cations in turn, stress-free", "what_changes": "that oxide", "about": "These values are gathered from the members' own records, and the series may have further members that aren't given here. A pair of members is compared in the methods that have both. The methods disagree on it if two put it in opposite orders, each by more than any stated margin, and it's otherwise too close to tell if one is within that margin. Signs are counted likewise. A percentage is null where the mean size is within the margin. Agreement between methods doesn't show that they're right.", "quantities": [{"quantity": "its energy over the compounds into which it could split, in meV per formula unit", "methods_and_checks": ["DFT in VASP at 0 K, in small ordered cells, from structures that the learned potential PET-MAD proposed. Each functional has its own relaxations, but for HSE06, which is on the r²SCAN+rVV10 structures. For such cells it has no check against measurements."], "members": [{"member": "BeO", "note": "From one start PBEsol relaxed the rock-salt cell into another structure, 200 meV per formula unit lower.", "r²SCAN+rVV10": 483.3, "PBEsol": 471.0, "LDA": 505.7, "HSE06": 459.2}, {"member": "CaO", "r²SCAN+rVV10": 359.8, "PBEsol": 298.4, "LDA": 314.5, "HSE06": 346.4}, {"member": "ZnO", "r²SCAN+rVV10": 68.8, "PBEsol": 95.8, "LDA": 91.3, "HSE06": 125.2}], "agreement": {"margin": 1.5, "all methods": {"on_each_member's_sign": {"agree": 3, "disagree": 0}, "on_each_pair's_order": {"agree": 3, "disagree": 0}}, "PBEsol against r²SCAN+rVV10": {"on_each_member's_sign": {"agree": 3, "disagree": 0}, "on_each_pair's_order": {"agree": 3, "disagree": 0}, "mean_difference": -15.6, "mean_absolute_difference_as_percent_of_the_mean_size": 11.0, "mean_absolute_difference_in_changes_between_members_as_percent_of_their_mean_size": 21.3}, "LDA against r²SCAN+rVV10": {"on_each_member's_sign": {"agree": 3, "disagree": 0}, "on_each_pair's_order": {"agree": 3, "disagree": 0}, "mean_difference": -0.133, "mean_absolute_difference_as_percent_of_the_mean_size": 9.9, "mean_absolute_difference_in_changes_between_members_as_percent_of_their_mean_size": 16.4}, "HSE06 against r²SCAN+rVV10": {"on_each_member's_sign": {"agree": 3, "disagree": 0}, "on_each_pair's_order": {"agree": 3, "disagree": 0}, "mean_difference": 6.3, "mean_absolute_difference_as_percent_of_the_mean_size": 10.3, "mean_absolute_difference_in_changes_between_members_as_percent_of_their_mean_size": 19.4}}}]}